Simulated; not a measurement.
{"material": "Fd-3m MgCu₂(110) on P-4m2 AlGaAs₂(100) [zincblende (110)]", "family": "metals on semiconductors and insulators", "design": {"substrate": "AlGaAs2", "film": "MgCu2", "fit": 1}, "method": "One abrupt interface between two stoichiometric slabs in vacuum, at 0 K, with the film strained to the substrate. Indices are on the axes of each space group's standard setting. Each crystal was relaxed beforehand in r²SCAN+rVV10 in VASP. The learned potential PET-MAD ranked its faces and endings, and with D3 chose the arrangement, and but for magnetic metals and some other magnets set the film's thinning and inner displacements and each slab's far face, which DFT holds as they are. r²SCAN+rVV10 in our DFT code (PAW, 480 eV, dipole correction) relaxed up to 6 Å on each side of the interface, and the same atoms of each slab alone, for up to three pairs of endings. The values are those of the pair with the highest work of separation less the cost of its two cuts, which is the potential's less what the bare slabs gain in DFT. Band edges are those of the unstrained bulk crystals in HSE06, plus any spin–orbit shift from r²SCAN in VASP, lined up by the atoms' potentials in each slab's middle, and followed to the interface along any field there.", "check_against_measurements": {"summary": "The barriers were compared with published measurements on 249 pairs, whatever face was measured and with a pair's two barriers related by its measured gap, and were 0.45 eV off for electrons and 0.53 for holes (root mean square), with the largest misses on wide gaps. Their differences between two substrates under one metal beat predicting none, though for electrons only narrowly without the gaps of over 5 eV, but those between two metals on one substrate didn't: they were 0.44 eV off against 0.38, though 70% of those measured at 0.2 eV or more had the right sign. The works were compared with those of 62 pairs, mostly from liquid drops on ceramics or glass and then raised by 28% (the median by which the solid metals' calculated surface energies exceed their liquids' measured surface tensions), and were 0.76 J/m² too high on average, most of all on nitrides, SiC and diamond, and their differences were worse than predicting none (1.04 against 0.54 J/m²). The dipole is unchecked. Where two metals' barriers were calculated to differ by 0.65 eV or more, the measured difference was typically a third of that, so a ranking of metals is the calculation's, and may not hold in real contacts. The 25 electron barriers that were calculated at 0.6 eV or less, with 1.5 eV or more for holes, were 0.5 eV too low on average. About a fifth of the library was added after this comparison: most of its magnets, ordered alloys and semimetals, every crystal of over 24 atoms, and those with Pr, Nd or a noble gas. Eleven electron barriers with those metals, seven of them Cr's, were then 0.77 eV off, or 0.43 without Cr on BN, which was 2.2 eV too low. Three more were stopped unfinished.", "properties": {"electron barrier": {"bar": "missed, with an error in a change of substrate of 0.63 eV, against a bar of 0.40 and 1.31 for predicting no change", "least_change_taken_as_resolved": "0.65 eV"}, "hole barrier": {"bar": "missed, with an error in a change of substrate of 0.80 eV, against a bar of 0.40 and 1.71 for predicting no change", "least_change_taken_as_resolved": "0.8 eV"}}, "failed": {"a barrier's change between two metals on one substrate": "an error of 0.44 eV, against a bar of 0.40 and 0.38 for predicting no change", "work of separation": "an error in a change of 1.04 J/m², against a bar of 0.45 and 0.54 for predicting no change"}}, "known_limit": "Against measurements of liquid metals on crystals with a gap, this method's works of separation did worse than predicting no change. They are those of ideal, clean faces, and can be many times the measured ones, above all on diamond, SiC and nitrides.", "warnings": ["Under this face, AlGaAs₂'s ordered cell has planes with unlike shares of Ga and Al, where a random alloy's are alike. So its bare levels and the values belong to this ordering and ending, and needn't be the alloy's.", "AlGaAs₂ is a small ordered cell, which stands for a crystal whose mixed atoms are usually disordered. Its gap and band edges may differ from a random one's by a few tenths of an eV.", "Nothing tests how far the two crystals would react in time, or whether this interface could be grown. Other faces, endings or oxygen contents can give very different values."], "caution": "Some of these results are doubtful; see the notes after them.", "substrate": {"formula": "AlGaAs2", "space_group": "P-4m2", "lattice_lengths_A": [3.996, 3.996, 5.672], "face": "(100)", "cells_in_the_ending": 1, "outer_planes_before_relaxing": "AlAs, GaAs at 2.0 Å", "on_the_relaxed_bare_face": "each element's outermost atom lies at a depth of 0.0 Å for As, 0.7 Å for Al and 2.1 Å for Ga", "hse06_gap_eV": 1.75, "r2scan_rvv10_gap_without_spin_orbit_coupling_eV": 1.46, "spin_orbit_coupling_included": true, "bare_ionisation_energy_eV": 5.41, "bare_electron_affinity_eV": 3.66}, "film": {"formula": "MgCu2", "space_group": "Fd-3m", "lattice_lengths_A": [6.94, 6.94, 6.94], "face": "(110)", "cells_in_the_ending": 1, "outer_planes_before_relaxing": "Cu₂, Mg₂Cu₂ at 1.2 Å, Cu₂ at 2.5 Å", "on_the_relaxed_bare_face": "each element's outermost atom lies at a depth of 0.0 Å for Cu and 1.0 Å for Mg", "note": "The lattice lengths are the unstrained crystal's, and the bare levels the strained film's.", "bare_work_function_eV": 4.13}, "fit": "2 cells of MgCu₂(110) on 3 of AlGaAs₂(100), with [001] along [011], in 68.0 Å² and 132 atoms; the film is strained by +0.1% and −0.3% in the plane and +0.2% along its normal", "values": {"electron_barrier_eV": 0.9, "hole_barrier_eV": 0.85, "work_of_separation_J_per_m2": 1.71, "shortest_distance_across_A": 2.35, "interface_dipole_eV": -0.43}, "standard_errors": {}, "definitions": {"electron_barrier_eV": "The substrate's conduction edge less the Fermi level.", "hole_barrier_eV": "The Fermi level less the substrate's valence edge.", "work_of_separation_J_per_m2": "The energy to part the interface into two relaxed slabs, with the film still strained.", "shortest_distance_across_A": "The shortest distance between an atom of the substrate and one of the film.", "interface_dipole_eV": "How far joining raises the film's levels against the substrate's, from where a common vacuum level puts them."}, "search": ["the learned potential PET-MAD, with D3's dispersion, relaxed 64 placings of 6 pairs of endings, and has a work of separation of 1.89 J/m² for this one", "AlGaAs₂ ends, before relaxing and in one cell of its face, in AlAs, GaAs at 2.0 Å", "MgCu₂ ends, before relaxing and in one cell of its face, in Cu₂, Mg₂Cu₂ at 1.2 Å, Cu₂ at 2.5 Å", "AlGaAs₂'s indices are on its ordered cell's axes, and its (100) is the (110) face of its parent zincblende"], "other_endings": ["in the same DFT with AlGaAs₂ ending in GaAs, AlAs at 2.0 Å, which ranks 0.11 J/m² behind: electron barrier 0.91 eV, hole barrier 0.84 eV, dipole −0.55 eV and work of separation 1.61 J/m², with a bare ionisation energy of 5.52 eV for AlGaAs₂ and Cu–As nearest across (its joined cell's furthest atom, of Cu, moved 0.91 Å)", "in the same DFT with MgCu₂ ending in Cu, Mg₂Cu₂ at 1.2 Å, Cu₂ at 2.5 Å (the cut goes through a plane of Cu₂, and leaves it partly filled, with Cu), which ranks 0.13 J/m² behind: electron barrier 0.84 eV, hole barrier 0.91 eV, dipole −0.47 eV and work of separation 1.59 J/m², with a bare work function of 4.04 eV for MgCu₂ and Cu–Al nearest across (its joined cell's furthest atom, of Al, moved 1.23 Å; less sure, for a rearranged joined cell)"], "bonding": "shortest distance across 2.35 Å (Cu–Al, the film's atom first); contacts within 1.17 times their covalent radii and 0.7 Å of both atoms' shortest: Cu–Al 13.2 per nm² at 2.35–2.79 Å, Cu–As 8.8 per nm² at 2.42–2.57 Å, Mg–As 2.9 per nm² at 2.68–2.87 Å, Mg–Al 4.4 per nm² at 2.92–2.98 Å", "structure": {"cell_A": [[3.996, 5.672, 0.0], [-7.992, 5.672, 0.0], [0.0, 0.0, 48.0]], "symbols": "Ga As Al As Ga As Al As Ga As Al As Ga As Al As Ga As Al As Ga As Al As Ga As Al As Ga As Al As Ga As Al As Ga As Al As Ga As Al As Ga As Al As Ga As Al As Ga As Al As Ga As Al As Ga As Al As Ga As Al As Ga As Al As Mg Mg Cu Cu Cu Cu Mg Mg Cu Cu Cu Cu Mg Mg Cu Cu Cu Cu Mg Mg Cu Cu Cu Cu Mg Mg Cu Cu Cu Cu Mg Mg Cu Cu Cu Cu Mg Mg Cu Cu Cu Cu Mg Mg Cu Cu Cu Cu Mg Mg Cu Cu Cu Cu Mg Mg Cu Cu Cu Cu", "substrate_atoms": 72, "positions_from_the_learned_potential_A": [[-4.0, 5.25, 7.52], [-2.0, 9.75, 6.83], [-2.0, 8.52, 8.96], [-4.0, 7.1, 9.08], [-3.99, 5.65, 11.08], [-2.0, 9.89, 11.03], [-2.0, 8.51, 13.05], [-4.0, 7.09, 13.05], [-4.0, 5.67, 15.05], [-2.0, 9.92, 15.05], [-2.0, 8.51, 17.05], [-4.0, 7.09, 17.05], [-4.0, 5.67, 19.05], [-2.0, 9.92, 19.05], [-2.0, 8.51, 21.05], [-4.0, 7.09, 21.05], [-4.0, 5.67, 23.04], [-2.0, 9.92, 23.04], [-1.95, 8.55, 25.09], [-3.97, 7.16, 24.99], [-4.03, 5.72, 26.92], [-1.98, 9.9, 27.2], [-5.0, 4.56, 29.51], [-4.09, 7.12, 29.05], [-4.0, 10.93, 7.52], [1.99, 4.08, 6.83], [2.0, 2.85, 8.96], [-0.0, 1.43, 9.08], [-3.99, 11.33, 11.08], [2.0, 4.22, 11.03], [2.0, 2.84, 13.05], [-0.0, 1.42, 13.05], [0.0, 0.0, 15.05], [2.0, 4.25, 15.05], [2.0, 2.84, 17.05], [-0.0, 1.42, 17.05], [0.0, 0.0, 19.05], [2.0, 4.25, 19.05], [2.0, 2.84, 21.05], [-0.0, 1.42, 21.05], [0.0, 0.0, 23.04], [2.0, 4.25, 23.04], [-6.01, 8.47, 24.98], [-0.02, 1.41, 25.04], [-3.97, 11.3, 27.01], [1.98, 4.25, 26.92], [1.79, 3.08, 29.01], [-0.12, 1.3, 29.06], [-0.0, 5.25, 7.52], [-2.0, 4.08, 6.83], [-2.0, 2.85, 8.96], [-0.0, 7.1, 9.08], [0.0, 5.65, 11.08], [-2.0, 4.22, 11.03], [-2.0, 2.84, 13.05], [-0.0, 7.09, 13.05], [-0.0, 5.67, 15.05], [-2.0, 4.25, 15.05], [-2.0, 2.84, 17.05], [-0.0, 7.09, 17.05], [-0.0, 5.67, 19.05], [-2.0, 4.25, 19.05], [-2.0, 2.84, 21.05], [-0.0, 7.09, 21.05], [-0.0, 5.67, 23.04], [-2.0, 4.25, 23.04], [-2.02, 2.82, 25.02], [-0.02, 7.08, 25.06], [-0.07, 5.59, 27.01], [-2.09, 4.21, 27.05], [-2.21, 2.57, 28.91], [-0.13, 6.75, 29.16], [-0.68, 6.17, 41.17], [-3.79, 6.02, 41.17], [-6.23, 4.68, 41.09], [-4.23, 3.26, 41.1], [-2.29, 8.14, 40.17], [-2.18, 4.05, 40.16], [-4.74, 4.65, 38.77], [0.28, 7.53, 38.78], [-2.23, 6.1, 38.83], [-4.23, 7.51, 38.83], [-2.23, 3.97, 37.64], [-2.23, 8.22, 37.64], [-0.73, 6.09, 36.41], [-3.73, 6.09, 36.41], [-6.23, 4.68, 36.41], [-4.23, 3.26, 36.41], [-2.23, 8.22, 35.2], [-2.21, 3.96, 35.21], [-4.75, 4.65, 34.02], [0.29, 7.55, 34.01], [-2.24, 6.08, 34.01], [-4.24, 7.52, 34.0], [-2.22, 3.97, 32.76], [-2.24, 8.18, 32.75], [-0.68, 6.11, 31.71], [-3.8, 6.16, 31.71], [-6.28, 4.59, 31.61], [-4.24, 3.29, 31.52], [-2.12, 7.93, 30.23], [-2.37, 4.38, 30.42], [-4.68, 9.0, 41.17], [0.2, 3.18, 41.17], [-2.23, 1.84, 41.09], [-0.23, 0.42, 41.1], [1.71, 5.31, 40.17], [-6.18, 6.88, 40.16], [-0.74, 1.82, 38.77], [-3.72, 10.36, 38.78], [1.76, 3.26, 38.83], [-0.23, 4.68, 38.83], [-6.23, 6.8, 37.64], [1.76, 5.39, 37.64], [-4.73, 8.93, 36.41], [0.27, 3.26, 36.41], [-2.23, 1.84, 36.41], [-0.23, 0.42, 36.41], [1.77, 5.39, 35.2], [-6.24, 6.81, 35.21], [-0.73, 1.83, 33.96], [-3.74, 10.36, 33.98], [1.76, 3.26, 33.97], [-0.21, 4.68, 33.97], [-6.27, 6.78, 32.79], [1.81, 5.42, 32.76], [-4.72, 9.03, 31.51], [0.22, 3.21, 31.5], [-2.22, 1.87, 31.48], [-0.24, 0.41, 31.4], [1.57, 5.24, 30.31], [-6.07, 6.72, 30.39]], "relaxed_positions_A": [[-4.0, 5.25, 7.52], [-2.0, 9.75, 6.83], [-2.0, 8.52, 8.96], [-4.0, 7.1, 9.08], [-3.99, 5.65, 11.08], [-2.0, 9.89, 11.03], [-2.0, 8.51, 13.05], [-4.0, 7.09, 13.05], [-4.0, 5.67, 15.05], [-2.0, 9.92, 15.05], [-2.0, 8.51, 17.05], [-4.0, 7.09, 17.05], [-4.0, 5.67, 19.05], [-2.0, 9.92, 19.05], [-2.0, 8.51, 21.05], [-4.0, 7.09, 21.05], [-4.0, 5.67, 23.04], [-2.0, 9.92, 23.04], [-1.95, 8.57, 25.11], [-3.96, 7.17, 24.98], [-4.03, 5.76, 26.94], [-1.96, 9.94, 27.2], [-4.92, 4.48, 29.53], [-4.1, 7.15, 29.07], [-4.0, 10.93, 7.52], [1.99, 4.08, 6.83], [2.0, 2.85, 8.96], [-0.0, 1.43, 9.08], [-3.99, 11.33, 11.08], [2.0, 4.22, 11.03], [2.0, 2.84, 13.05], [0.0, 1.42, 13.05], [0.0, 0.0, 15.05], [2.0, 4.25, 15.05], [2.0, 2.84, 17.05], [0.0, 1.42, 17.05], [0.0, 0.0, 19.05], [2.0, 4.25, 19.05], [2.0, 2.84, 21.05], [0.0, 1.42, 21.05], [0.0, 0.0, 23.04], [2.0, 4.25, 23.04], [-6.01, 8.48, 25.0], [-0.01, 1.4, 25.05], [-3.98, 11.32, 27.06], [1.98, 4.27, 26.92], [1.79, 3.08, 29.02], [-0.18, 1.35, 29.1], [-0.0, 5.25, 7.52], [-2.0, 4.08, 6.83], [-2.0, 2.85, 8.96], [-0.0, 7.1, 9.08], [0.0, 5.65, 11.08], [-2.0, 4.22, 11.03], [-2.0, 2.84, 13.05], [0.0, 7.09, 13.05], [0.0, 5.67, 15.05], [-2.0, 4.25, 15.05], [-2.0, 2.84, 17.05], [0.0, 7.09, 17.05], [0.0, 5.67, 19.05], [-2.0, 4.25, 19.05], [-2.0, 2.84, 21.05], [0.0, 7.09, 21.05], [0.0, 5.67, 23.04], [-2.0, 4.25, 23.04], [-2.02, 2.8, 25.01], [-0.02, 7.08, 25.05], [-0.07, 5.61, 27.02], [-2.09, 4.23, 26.99], [-2.27, 2.64, 28.89], [-0.11, 6.74, 29.17], [-0.68, 6.13, 41.25], [-3.79, 5.98, 41.25], [-6.23, 4.64, 41.17], [-4.23, 3.22, 41.18], [-2.28, 8.11, 40.25], [-2.18, 4.01, 40.24], [-4.74, 4.62, 38.86], [0.28, 7.49, 38.86], [-2.23, 6.06, 38.91], [-4.22, 7.48, 38.92], [-2.23, 3.93, 37.72], [-2.23, 8.19, 37.72], [-0.73, 6.06, 36.5], [-3.72, 6.06, 36.5], [-6.22, 4.64, 36.5], [-4.22, 3.22, 36.5], [-2.23, 8.18, 35.27], [-2.2, 3.92, 35.28], [-4.74, 4.63, 34.07], [0.28, 7.51, 34.05], [-2.23, 6.05, 34.06], [-4.25, 7.5, 34.04], [-2.21, 3.94, 32.83], [-2.24, 8.15, 32.82], [-0.67, 6.09, 31.72], [-3.82, 6.14, 31.75], [-6.26, 4.56, 31.62], [-4.25, 3.23, 31.62], [-2.13, 7.9, 30.27], [-2.42, 4.33, 30.52], [-4.67, 8.97, 41.25], [0.21, 3.14, 41.25], [-2.23, 1.81, 41.17], [-0.23, 0.39, 41.18], [1.72, 5.27, 40.25], [-6.17, 6.85, 40.24], [-0.74, 1.78, 38.86], [-3.71, 10.33, 38.86], [1.77, 3.22, 38.91], [-0.23, 4.64, 38.92], [-6.22, 6.77, 37.72], [1.77, 5.35, 37.72], [-4.72, 8.89, 36.5], [0.27, 3.22, 36.5], [-2.23, 1.8, 36.5], [-0.23, 0.39, 36.5], [1.78, 5.35, 35.27], [-6.23, 6.77, 35.28], [-0.71, 1.82, 34.0], [-3.74, 10.32, 34.0], [1.77, 3.23, 34.01], [-0.2, 4.66, 34.01], [-6.27, 6.76, 32.82], [1.82, 5.4, 32.82], [-4.71, 9.01, 31.52], [0.24, 3.21, 31.54], [-2.21, 1.85, 31.56], [-0.23, 0.39, 31.44], [1.6, 5.24, 30.35], [-6.08, 6.66, 30.38]], "largest_force_eV_per_A": 0.021}, "notes_on_the_results": {"warnings": ["The joined cell has rearranged, moving an atom of Al in AlGaAs₂ by 2.0 Å, and another search could end elsewhere."]}, "run_times": ["structure search with the learned potential PET-MAD and D3 (132 atoms): 382 s on 16 vCPUs (AMD EPYC).", "r²SCAN+rVV10 potentials and edges of a bulk crystal in our DFT code (4 atoms): 7 s on 16 vCPUs (Intel Xeon).", "HSE06 band edges of a bulk crystal in our DFT code (4 atoms): 9 s on 16 vCPUs (AMD EPYC).", "r²SCAN+rVV10 relaxation of a slab in our DFT code, 7 runs (60 to 132 atoms): 45 to 482 s each on 16 vCPUs (Intel Xeon).", "r²SCAN+rVV10 single point of a slab in our DFT code, 7 runs (60 to 132 atoms): 120 to 1,434 s each on 16 vCPUs (Intel Xeon)."]}